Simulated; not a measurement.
{"property": "how strain changes a point defect's energies", "host": "zinc-blende GaP", "formula": "GaP", "defect": "S on a site of P paired with an interstitial H", "symbol": "S_P–H_i", "method": "Plane-wave PAW DFT, in a supercell of 256 sites with one k-point away from Γ, Gaussian smearing of 0.01 eV and no symmetry, at 0 K and without vibrations, dispersion or spin–orbit coupling. Each charge starts from its own lowest site, structure and spin, which a search of many sites, rebonded shapes and random moves had found in r²SCAN and HSE06, without strain and with an older build. HSE06 relaxed the atoms to 0.005 eV/Å without strain, and to 0.01 at each strain of the series. DD-r²SCAN and r²SCAN each moved the atoms again, without strain. Each method has its own lattice and elastic constants, and its cutoff's middle is 510 eV in HSE06, 570 eV in DD-r²SCAN and 570 eV in r²SCAN. DD-r²SCAN is a dielectric-dependent global hybrid on r²SCAN, whose 10.7% of exact exchange is the inverse of r²SCAN's optical permittivity. G₀W₀ gives only the slope of the host's gap, on r²SCAN's orbitals and lattice and among 6×6×6 k-points. Each relaxed cell was searched for lower electronic states. A strained one starts from the unstrained structure and magnetic order, so another form may come lower under strain. Dipoles come from the stress less the perfect supercell's, averaged over the defect's own symmetry. Charged formation energies have Kumagai and Oba's correction, with r²SCAN's static permittivity and its slope in the strain. Their dipoles take the band edge's own slope, in place of the program's estimated offset.", "known_error": "Against measurements, and as a share of their mean size, HSE06 missed the volumes of 12 dopants in Si, Ge, GaAs and diamond by 20% on average, the pressure shifts of 16 levels in Si, Ge, GaAs and InP by 19%, and the traceless dipoles of 6 defects in Si and diamond by 26%, with every clear sign right. Most of those levels' shifts are largely the band's own. No other host was checked, and so no oxide or nitride.", "definitions": "Strain and stress are positive in tension. The conventional cell's a lies along x and its b in the plane of x and y, and tensors are listed as xx, yy, zz, yz, xz and xy. The elastic dipole is minus the formation energy's slope in the strain, with the atoms' chemical potentials fixed. The relaxation volume is that energy's slope in the pressure, where 1 Å³ is 6.24 meV/GPa. It's the crystal's change of volume at a fixed number of sites. An atom's listed neighbours are only its nearest, and may leave out bonds that are over about a tenth longer. A charged defect's values depend on where its electrons go, and have the Fermi level tied to the valence band's top unless they name the conduction band. Where a strain splits either edge, dipoles and slopes take its mean, while the series takes the highest valence state and the lowest conduction one. Under biaxial strain the crystal is a film on the named plane with a free face, and under uniaxial stress a bar along the named direction with free sides, both by linear elasticity. Slopes are for the printed orientation under each equivalent plane or direction. The series takes at each sign the one that lowers the energy most, as if the defect could turn. Each charge is oriented and turned by itself, so the difference of two charges' printed slopes needn't be a level's.", "notes": ["At the charge +2: In the search this pair lay above its separated parts at every Fermi level, so it isn't bound, and would last only while they can't move."], "host_crystal": {"space_group": "F-43m", "a_b_c_Å": {"HSE06": [5.465, 5.465, 5.465], "DD-r²SCAN": [5.444, 5.444, 5.444], "r²SCAN": [5.452, 5.452, 5.452]}, "volume_per_atom_Å3": {"HSE06": 20.4, "DD-r²SCAN": 20.17, "r²SCAN": 20.26}, "bulk_modulus_GPa": {"HSE06": 88, "DD-r²SCAN": 91, "r²SCAN": 88}, "elastic_constants_in_HSE06_GPa": {"C11": 142, "C12": 61, "C44": 72}, "band_gap_eV": {"HSE06": 2.27, "DD-r²SCAN": 2.35, "r²SCAN": 1.85}, "gap_under_pressure_meV_per_GPa": {"HSE06": -19.7, "DD-r²SCAN": -18.0, "r²SCAN": -19.1, "G₀W₀": -13.3}, "dipole_to_add_per_unit_charge_for_the_conduction_band_in_HSE06_eV": [-1.7, -1.7, -1.7, 0.0, 0.0, 0.0]}, "states": [{"charge": 2, "net_spin_μB": 0, "structure_in_HSE06": {"point_group_within_0.04_Å": "m", "in_words": "One H lies between the sites, with 1 P at 1.42 Å and 1 Ga at 1.90 Å. One S has 4 Ga at 2.34 to 2.51 Å, and lies on a site of P, which in the perfect crystal has 4 neighbours at a mean 2.37 Å. The host's other largest moves are Ga by 0.60 Å and P by 0.36 Å.", "nearest_atoms_Å": ["H 1.06 -1.06 -0.27", "S -1.06 1.06 0.27", "P 1.92 -1.92 0.49", "Ga 0.03 -0.03 -1.49", "Ga -2.50 2.50 -1.17", "Ga -2.47 -0.43 1.71", "Ga 0.43 2.47 1.71"]}, "Bader_charges_and_volumes_in_HSE06": "H -0.54 e and 7.8 Å³; S -0.98 e and 27.1 Å³; the perfect host's Ga +0.97 e and 14.6 Å³; the perfect host's P -0.97 e and 26.2 Å³", "elastic_dipole_eV": {"HSE06": [8.2, 8.2, 8.2, -1.8, 1.8, -1.3], "DD-r²SCAN": [8.2, 8.2, 8.3, -1.8, 1.8, -1.3], "r²SCAN": [8.2, 8.2, 8.3, -1.7, 1.7, -1.3]}, "relaxation_volume_Å3": {"HSE06": 14.9, "DD-r²SCAN": 14.6, "r²SCAN": 15.1}, "relaxation_volume_with_the_Fermi_level_at_the_conduction_band_Å3": {"HSE06": 8.6, "DD-r²SCAN": 8.8, "r²SCAN": 8.9}, "slopes_of_the_formation_energy": {"meV_per_%_of_biaxial_strain": {"(0 0 1)": {"HSE06": -93, "DD-r²SCAN": -93, "r²SCAN": -95}, "(0 1 0), (1 0 0)": {"HSE06": -94, "DD-r²SCAN": -95, "r²SCAN": -95}}, "meV_per_%_of_strain_under_uniaxial_stress": {"[1 1 0]": {"HSE06": -32, "DD-r²SCAN": -33, "r²SCAN": -33}, "[1 -1 0]": {"HSE06": -59, "DD-r²SCAN": -59, "r²SCAN": -59}, "[1 0 -1], [0 1 1]": {"HSE06": -27, "DD-r²SCAN": -28, "r²SCAN": -29}, "[0 1 -1], [1 0 1]": {"HSE06": -64, "DD-r²SCAN": -65, "r²SCAN": -64}}}}, {"charge": 0, "net_spin_μB": 0, "structure_in_HSE06": {"point_group_within_0.04_Å": "3m", "in_words": "One S has 3 Ga at 2.37 Å, and lies on a site of P, which in the perfect crystal has 4 neighbours at a mean 2.37 Å. One H lies between the sites, with 1 Ga at 1.62 Å. The host's other largest moves are Ga by 0.79 Å.", "nearest_atoms_Å": ["S -1.40 1.40 1.40", "H 1.40 -1.40 -1.40", "Ga 0.46 -0.46 -0.46", "Ga -2.76 0.02 2.76", "Ga -2.76 2.76 0.02", "Ga -0.02 2.76 2.76"]}, "Bader_charges_and_volumes_in_HSE06": "S -0.98 e and 28.1 Å³; H -0.48 e and 6.1 Å³", "elastic_dipole_eV": {"HSE06": [3.4, 3.4, 3.4, 0.8, -0.8, -0.8], "DD-r²SCAN": [3.5, 3.5, 3.5, 0.8, -0.8, -0.8], "r²SCAN": [3.5, 3.5, 3.5, 0.8, -0.8, -0.8]}, "relaxation_volume_Å3": {"HSE06": 6.1, "DD-r²SCAN": 6.2, "r²SCAN": 6.3}, "slopes_of_the_formation_energy": {"meV_per_%_of_biaxial_strain": {"(0 0 1), (0 1 0), (1 0 0)": {"HSE06": -38, "DD-r²SCAN": -40, "r²SCAN": -40}}, "meV_per_%_of_strain_under_uniaxial_stress": {"[1 1 0], [0 1 -1], [1 0 1]": {"HSE06": -10, "DD-r²SCAN": -11, "r²SCAN": -11}, "[1 -1 0], [1 0 -1], [0 1 1]": {"HSE06": -27, "DD-r²SCAN": -28, "r²SCAN": -27}}}}], "levels": [{"transition": "(+2/0)", "above_the_valence_band_eV": {"HSE06": 0.63, "DD-r²SCAN": 0.62, "r²SCAN": 0.36}, "growth_of_its_distance_from_the_valence_band_meV_per_GPa": {"HSE06": -27, "DD-r²SCAN": -26, "r²SCAN": -27}, "growth_of_its_distance_from_the_conduction_band_meV_per_GPa": {"HSE06": 8, "DD-r²SCAN": 8, "r²SCAN": 8}}], "agreement_of_the_methods": "Each of the defect's volumes and slopes has 3 methods. Of the 14 that aren't close to zero, they agree on every sign, and their range is a median 4% of the largest size. They agree on the order of the charges' volumes.", "series_in_HSE06": {"hydrostatic_pressure": {"volume_change_%": [-1.5, 0.0, 1.5], "pressure_GPa": [1.36, 0.0, -1.27], "band_gap_eV": [2.246, 2.271, 2.295], "charge_+2": {"change_in_formation_energy_meV": [124, 0, -121], "the_same_at_the_conduction_band_meV": [73, 0, -74], "mean_distance_from_H_to_its_1_nearest_P_Å": [1.421, 1.423, 1.425], "mean_distance_from_S_to_its_4_nearest_Ga_Å": [2.444, 2.459, 2.475]}, "charge_0": {"change_in_formation_energy_meV": [50, 0, -51], "mean_distance_from_S_to_its_3_nearest_Ga_Å": [2.361, 2.37, 2.379], "mean_distance_from_H_to_its_1_nearest_Ga_Å": [1.626, 1.624, 1.623]}, "(+2/0)_above_the_valence_band_eV": [0.597, 0.634, 0.669]}, "biaxial_strain_on_(0 0 1)_unless_another_is_named": {"strain_%": [-2.0, -1.0, 0.0, 1.0, 2.0], "stress_GPa": [-3.21, -1.55, 0.0, 1.46, 2.82], "volume_change_per_unit_strain": 1.14, "band_gap_eV": [2.047, 2.16, 2.271, 2.114, 1.96], "rise_of_the_valence_top_beyond_its_mean_slope_meV": [82, 39, 0, 71, 138], "what_spin–orbit_coupling_would_add_to_that_rise_meV": [-1, -1, 0, -19, -24], "charge_+2": {"plane": ["(0 0 1)", "(0 0 1)", null, "(0 1 0)", "(0 1 0)"], "change_in_formation_energy_meV": [324, 165, 0, 43, 70], "the_same_at_the_conduction_band_meV": [-124, -58, 0, -272, -553], "mean_distance_from_H_to_its_1_nearest_P_Å": [1.424, 1.424, 1.423, 1.425, 1.426], "mean_distance_from_S_to_its_4_nearest_Ga_Å": [2.443, 2.451, 2.459, 2.472, 2.486]}, "charge_0": {"change_in_formation_energy_meV": [72, 37, 0, -39, -80], "mean_distance_from_S_to_its_3_nearest_Ga_Å": [2.356, 2.363, 2.37, 2.377, 2.384], "mean_distance_from_H_to_its_1_nearest_Ga_Å": [1.627, 1.626, 1.624, 1.623, 1.622]}, "(+2/0)_above_the_valence_band_eV": [0.508, 0.571, 0.634, 0.593, 0.559]}, "uniaxial_stress_along_[1 1 0]_unless_another_is_named": {"strain_%": [-1.0, 0.0, 1.0], "stress_GPa": [-1.5, 0.0, 1.44], "volume_change_per_unit_strain": 0.56, "band_gap_eV": [2.176, 2.271, 2.184], "rise_of_the_valence_top_beyond_its_mean_slope_meV": [60, 0, 34], "what_spin–orbit_coupling_would_add_to_that_rise_meV": [-17, 0, -6], "charge_+2": {"direction": ["[1 0 -1]", null, "[0 1 -1]"], "change_in_formation_energy_meV": [147, 0, 0], "the_same_at_the_conduction_band_meV": [-43, 0, -175], "mean_distance_from_H_to_its_1_nearest_P_Å": [1.423, 1.423, 1.425], "mean_distance_from_S_to_its_4_nearest_Ga_Å": [2.453, 2.459, 2.466]}, "charge_0": {"direction": ["[1 1 0]", null, "[1 -1 0]"], "change_in_formation_energy_meV": [9, 0, -30], "mean_distance_from_S_to_its_3_nearest_Ga_Å": [2.364, 2.37, 2.371], "mean_distance_from_H_to_its_1_nearest_Ga_Å": [1.625, 1.624, 1.624]}, "(+2/0)_above_the_valence_band_eV": [0.565, 0.634, 0.62]}}, "run_times": ["HSE06 relaxation and search for lower states of the perfect supercell, in the DFT code (256 atoms): 81 s on one H100.", "HSE06 relaxation and search for lower states, in the DFT code, 2 runs (257 atoms): 88 to 106 s each on one H100.", "HSE06 relaxations and searches for lower states under strain of the perfect supercell, in the DFT code, 6 runs (256 atoms): 134 to 281 s each on one H200.", "HSE06 relaxations and searches for lower states under strain, in the DFT code, 2 runs (257 atoms): 642 to 648 s each on one H100.", "HSE06 relaxations and searches for lower states under strain of the perfect supercell, in the DFT code (256 atoms): 145 s on one H100.", "DD-r²SCAN relaxation and search for lower states of the perfect supercell, in the DFT code (256 atoms): 99 s on one H200.", "DD-r²SCAN relaxation and search for lower states, in the DFT code, 2 runs (257 atoms): 110 to 112 s each on one H100.", "r²SCAN relaxation and search for lower states of the perfect supercell, in the DFT code (256 atoms): 223 s on 32 vCPUs (AMD EPYC).", "r²SCAN relaxation and search for lower states, in the DFT code, 2 runs (257 atoms): 335 to 424 s each on 32 vCPUs (AMD EPYC 9755)."]}